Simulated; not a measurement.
{"formula": "Ag9GaS6", "space_group": "P1", "property": "surface energy and band edges", "of": {"face": "(0 0 1)", "terminations": ["half a plane of S, with S at 1.68 Å and 3 Ag at 2.21 Å beneath it as cut", "half a plane of S, with 2 S at 0.26 Å beneath it as cut"]}, "method": {"name": "r²SCAN on a slab", "program": "dft"}, "notes": ["The cut leaves half of one plane on each side, and a face that ends in a whole plane can have very different values.", "The cut breaks 10.0 Ag–S (2.51 to 2.75 Å) and 1.0 Ga–S (2.27 Å) bonds per nm², besides 2.0 Ag–Ag (3.09 Å) contacts, for the two new faces together.", "The slab's two sides differ, so its energy and stress are their means, and any pair of numbers is in the order of the terminations.", "The slab is bare and stoichiometric. A learned potential (PET-OMat) chose its cut.", "The remaining notes are on the crystal's structure and ground state.", "r²SCAN puts Cu's and Ag's filled d levels too high, so such a compound's gap is typically 0.6 to 1.1 eV too narrow, and can close."], "caution": "Some of these results are doubtful; see the notes after them.", "values": {"mean_surface_energy_J_per_m2": null, "ionisation_energy_eV": null, "electron_affinity_eV": null}, "structure": {"cell": {"a": 7.569, "b": 7.614, "c": 7.651, "alpha": 89.96, "beta": 60.43, "gamma": 60.32}, "sites": [["Ag", "1a", 0, 0, 0], ["Ag", "1a", 0.0283, 0.1967, 0.6112], ["Ag", "1a", 0.2842, 0.7417, 0.5503], ["Ag", "1a", 0.3285, 0.9634, 0.1316], ["Ag", "1a", 0.4809, 0.5061, 0.0033], ["Ag", "1a", 0.5205, 0.9855, 0.5415], ["Ag", "1a", 0.6091, 0.344, 0.5738], ["Ag", "1a", 0.6783, 0.0521, 0.8531], ["Ag", "1a", 0.9305, 0.6208, 0.5372], ["Ga", "1a", 0.9487, 0.5071, 0.0472], ["S", "1a", 0.1801, 0.3894, 0.6857], ["S", "1a", 0.2066, 0.3651, 0.154], ["S", "1a", 0.4657, 0.7339, 0.7658], ["S", "1a", 0.6931, 0.3978, 0.1918], ["S", "1a", 0.7125, 0.8688, 0.1458], ["S", "1a", 0.9751, 0.9537, 0.4579]], "relaxed_in": "r²SCAN", "starting_structure": "a guess, made by putting other elements into another crystal's structure, and relaxing or resizing it with learned potentials", "slab": {"atoms": 96, "thickness_A": 18.9, "surface_cell": {"a": 7.63, "b": 13.13, "gamma": 90.4}}}, "ground_state": {"method": "r²SCAN", "program": "dft", "energy_above_hull_meV_per_atom": 0, "magnetic_order": "none"}, "notes_on_the_results": {"notes": ["As cut, the slab has an electric field inside, from a polar cut or from charge that passes between its sides, and it wasn't relaxed. Another termination of this face needn't have one. Such a field tilts a slab's levels, and makes its energy depend on its thickness. So its figures are unreliable, and none is given as a value."], "on_the_method": {"known_error": "None applies, since it gives no value."}}, "run_times": {"this_property": ["The learned potential PET-OMat, first guess at the structure, which DFT may not use (16 atoms): 9 s on 4 vCPUs (AMD EPYC).", "The learned potential PET-OMat, screening and relaxations of candidate slabs, 6 runs (at most 128 atoms): from 2.2 min (1 face) to 7.0 min (12 faces) on 16 vCPUs, summing to 23 min.", "r²SCAN single point, 39 runs: from 10 s (16 atoms, 96 k-points) to 11 min (96 atoms, 40 k-points, cell with vacuum) on 16 vCPUs, summing to 1.8 h.", "r²SCAN relaxation in a fixed cell (64 atoms, 6 k-points, cell with vacuum, 7 steps): 75 s on 16 vCPUs (AMD EPYC).", "r²SCAN single point with band energies, 2 runs (16 atoms, bands at 1 k-point): 8 s (60 k-points) and 21 s (4×4×4 k-mesh) on 16 vCPUs.", "HSE06 single point with band energies (16 atoms, 60 k-points, bands at 1 k-point): 43 s on 32 vCPUs (Intel Xeon).", "HSE06 single point (16 atoms, 60 k-points): 2.8 min on 32 vCPUs (AMD EPYC).", "Together these used 38 vCPU-hours.", "These runs were for 10 cuts of its faces together."]}}